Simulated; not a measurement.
{"subject": "Segregation of Ta to the Σ3 (111)[1-10] symmetric tilt boundary of Mo (bcc)", "series": ["Guests at the Σ3 (111)[1-10] symmetric tilt boundary of Mo (bcc), in which the guest changes", "Ta at the grain boundaries of Mo (bcc), in which the boundary changes", "Ta at the Σ3 (111)[1-10] symmetric tilt boundary of bcc metals, in which the host changes"], "method": "Plane-wave PAW r²SCAN, at a cutoff of 450 eV, with no spin–orbit coupling, zero-point energy or entropy. The periodic cell has 120 sites and one guest for every 0.69 nm² of the boundary, 8.9 Å from its images. Its size is fixed, and its second boundary, whose atoms are held, is 13.9 Å away. The learned potential PET-MAD proposed forms at the boundary from 24 starts. r²SCAN relaxed 7 of those forms, mostly the likeliest to be lowest. The perfect crystal, in a cell of 128 sites, was searched likewise. The starts had the guest both on sites and in holes, and an atom that it replaces goes to the perfect crystal. The boundary has more symmetry than the whole cell, so some of the forms that were relaxed may be near copies. Only the lowest of any that match is listed. A guest beside a vacancy wasn't tried, and a large one may lie lower there. Relaxations ran to 0.015 eV/Å, looser than the program's default, on 6 k-points with a Gaussian smearing of 0.25 eV. Each energy is a single point on 30 k-points, at a smearing of 0.15 eV, with a search for lower electronic states, extrapolated to no smearing. In those the program solves a few k-points and interpolates to the rest, which isn't its default, and the search's trials take a coarser mesh. The other cells' meshes are about as dense. The other methods are such single points on r²SCAN's lowest structures, scaled to their own volume of Mo: PBEsol (300 eV, lengths × 0.9932) and RPBE (300 eV, lengths × 1.008). Neighbours are an element's atoms up to 1.25 times as far as its nearest. A segregation energy is a form's energy less that of the guest's lowest form in the perfect crystal, so a negative one means that the boundary binds it. Whether the guest would dissolve or precipitate isn't tested.", "known_errors": "In our tests on 14 cases in metals, twice the area moved the lowest segregation energy by 0.04 eV on average (6% of the mean size, and at most 0.20 eV), and the change in the work of separation by 0.05 eV on average (5% of the mean size, and at most 0.39 eV). Harder searches on other potentials found a form over 0.05 eV lower, in the bulk or at the boundary, in none of 40 random cases, and on the faces in 1 of 40.", "lab_check": "This sort missed its lab check, of segregation energies in metals. Differences between guests' enthalpies in one metal were off by 0.43 eV, or 139% of their measured size. The median of three of our higher-energy boundaries stood for a polycrystal. Ours is the lowest site's energy at 0 K, while a measurement is made hot, and averages over many sites.", "clean_boundary": {"method": "r²SCAN", "crystal": "bcc", "sigma": 3, "disorientation_deg": 60.0, "energy_J_m2": 2.026, "excess_volume_A": 0.26, "work_of_separation_J_m2": 4.41, "roomiest_hole_radius_A": 2.1, "roomiest_hole_radius_in_the_bulk_A": 1.76, "repeat_in_coincidence_cells": 1, "found_by": "A search of 2,861 trials on interatomic potentials, ranked by the learned PET-MAD, varied the grains' slide, the boundary's number of atoms and its repeat, at the crystal's composition. r²SCAN relaxed the lowest candidates, and this is the lowest of those that ended soundly, or the simplest that ties with it. Another form lies within 3% of its energy."}, "in_the_perfect_crystal": [{"form": "in place of Mo", "r²SCAN": {"site_without_the_guest": {"neighbours": "14 Mo at a mean 2.91 Å", "Voronoi_volume_A3": 15.6}, "guest_to_neighbours_A": {"Mo": [2.75, 2.75, 2.75, 2.75, 2.75, 2.75, 2.75, 2.75, 3.15, 3.15, 3.15, 3.15, 3.15, 3.15]}, "guest_Voronoi_volume_A3": 15.9, "largest_move_of_the_host_A": 0.02, "guest_Bader_charge_e": 0.61}}], "at_the_boundary": [{"form": "in place of Mo, 1.9 Å from the plane", "r²SCAN": {"site_without_the_guest": {"neighbours": "13 Mo at a mean 2.93 Å", "Voronoi_volume_A3": 17.0}, "guest_to_neighbours_A": {"Mo": [2.71, 2.71, 2.72, 2.8, 2.8, 2.8, 2.92, 3.03, 3.15, 3.24, 3.24, 3.25, 3.25]}, "guest_Voronoi_volume_A3": 17.7, "largest_move_of_the_host_A": 0.08, "guest_Bader_charge_e": 0.67, "segregation_energy_eV": 0.02}}, {"form": "in place of Mo, on the plane (the roomiest site)", "r²SCAN": {"site_without_the_guest": {"neighbours": "14 Mo at a mean 3.00 Å", "Voronoi_volume_A3": 18.1}, "guest_to_neighbours_A": {"Mo": [2.78, 2.79, 2.85, 2.87, 2.88, 2.88, 2.94, 2.95, 3.13, 3.14, 3.21, 3.23, 3.3, 3.31]}, "guest_Voronoi_volume_A3": 18.5, "largest_move_of_the_host_A": 0.06, "guest_Bader_charge_e": 0.75, "segregation_energy_eV": 0.03}}, {"form": "in place of Mo, 2.9 Å from the plane", "r²SCAN": {"site_without_the_guest": {"neighbours": "14 Mo at a mean 2.90 Å", "Voronoi_volume_A3": 15.7}, "guest_to_neighbours_A": {"Mo": [2.75, 2.76, 2.76, 2.76, 2.76, 2.76, 2.77, 2.87, 3.04, 3.05, 3.05, 3.16, 3.17, 3.17]}, "guest_Voronoi_volume_A3": 16.0, "largest_move_of_the_host_A": 0.03, "guest_Bader_charge_e": 0.67, "segregation_energy_eV": 0.08}}, {"form": "in place of Mo, 3.8 Å from the plane", "r²SCAN": {"site_without_the_guest": {"neighbours": "14 Mo at a mean 2.90 Å", "Voronoi_volume_A3": 15.4}, "guest_to_neighbours_A": {"Mo": [2.62, 2.74, 2.74, 2.75, 2.75, 2.76, 2.76, 2.76, 3.14, 3.14, 3.14, 3.18, 3.18, 3.18]}, "guest_Voronoi_volume_A3": 15.7, "largest_move_of_the_host_A": 0.04, "guest_Bader_charge_e": 0.62, "segregation_energy_eV": 0.13}}, {"form": "in place of Mo, 1.2 Å from the plane (the tightest site)", "r²SCAN": {"site_without_the_guest": {"neighbours": "10 Mo at a mean 2.77 Å", "Voronoi_volume_A3": 15.4}, "guest_to_neighbours_A": {"Mo": [2.48, 2.64, 2.71, 2.71, 2.71, 2.76, 2.86, 2.94, 3.08, 3.08, 3.09]}, "guest_Voronoi_volume_A3": 16.1, "largest_move_of_the_host_A": 0.09, "guest_Bader_charge_e": 0.37, "segregation_energy_eV": 0.59}}], "lowest_form": {"segregation_energy_eV": {"r²SCAN": 0.02, "PBEsol": 0.03, "RPBE": 0.03}, "agreement": "In r²SCAN, PBEsol and RPBE the value is within 0.05 eV of zero."}, "cohesion": {"method": "The cell is parted at the weakest cut that was found for the clean boundary (others may be as weak) by 13 Å of vacuum, with a dipole correction, and relaxed. The change in the work of separation is the guest's energy on the faces less that in its lowest form at the boundary (Rice and Wang's measure), so a positive one strengthens it and a negative one embrittles it. This is ideal brittle parting, with no plasticity, and it matters only as far as the guest gathers there. r²SCAN relaxed 3 of the potential's forms on the faces.", "lab_check": "This sort passed its lab check, of the sign of a guest's effect on cohesion in metals. Most of those measurements are loose, and the size of the change is unchecked.", "with_the_guest_in_its_lowest_form_on_or_just_under_either_face": {"form": "in place of Mo, 1.4 Å beneath the outermost plane of a face", "r²SCAN": {"site_without_the_guest": {"neighbours": "13 Mo at a mean 2.89 Å", "Voronoi_volume_A3": 17.5}, "guest_to_neighbours_A": {"Mo": [2.7, 2.7, 2.71, 2.8, 2.8, 2.8, 2.91, 2.92, 2.92, 2.92, 3.23, 3.23, 3.23]}, "guest_Voronoi_volume_A3": 17.8, "largest_move_of_the_host_A": 0.06, "guest_Bader_charge_e": 0.75, "change_in_work_function_eV": 0.0, "segregation_energy_eV": -0.06}, "change_in_work_of_separation_eV_per_guest": {"r²SCAN": -0.09, "PBEsol": -0.09, "RPBE": -0.08}, "at_this_coverage": {"r²SCAN": {"J_m2": -0.02, "percent_of_the_clean_work": -0.5}}, "agreement": "The methods agree on the sign. In r²SCAN, PBEsol and RPBE it lowers the work of separation of the boundary. They span 0.01 eV, or 11% of the largest."}, "with_the_guest_left_where_that_cut_finds_it": "the same form"}, "structure": {"about": "The lowest form at the boundary, relaxed in r²SCAN, in Å, from the guest outwards. The boundary is normal to z.", "cell": [[8.912, 0.0, 0.0], [4.456, 7.718, 0.0], [0.0, 0.0, 27.811]], "atoms": "Ta 0.00 0.00 0.00; Mo 2.29 -1.32 -0.58; Mo -2.30 -1.32 -0.58; Mo 0.00 2.65 -0.58; Mo 0.00 -2.58 1.09; Mo -2.23 1.29 1.08; Mo 2.23 1.29 1.08; Mo 0.00 0.00 2.92; Mo -0.07 -2.45 -1.78; Mo 2.17 1.44 -1.77; Mo -2.30 1.44 -1.77; Mo 2.21 -1.27 2.01; Mo -2.22 -1.27 2.00; Mo -0.01 2.56 2.00; Mo -0.12 0.27 -3.73; Mo 2.08 -1.00 -2.99; Mo -2.32 -0.99 -3.00; Mo -0.12 2.82 -3.02; Mo 2.21 -3.85 0.16; Mo -2.22 -3.85 0.16; Mo 4.45 0.02 0.16; Mo 0.00 -2.57 3.81; Mo 2.23 1.29 3.81; Mo -2.23 1.29 3.81; Mo 4.45 2.58 -0.57; Mo -0.12 -2.30 -4.64; Mo -4.46 -2.57 1.13; Mo 4.46 0.00 2.91; Mo 2.22 -3.86 2.91; Mo -2.23 -3.86 2.92; Mo 2.11 1.57 -4.64; Mo 2.23 -1.29 4.73; Mo -2.24 -1.29 4.73; Mo 0.00 2.58 4.73; Mo -4.51 -2.44 -1.73; Mo -2.36 1.57 -4.64; Mo 4.45 2.58 2.02; Mo 2.12 -3.59 -3.68; Mo 0.00 0.00 5.62; Mo -2.35 -3.59 -3.68; Mo 4.34 0.26 -3.68; Mo 4.34 2.85 -2.99; Mo 2.11 -1.02 -5.56; Mo -2.35 -1.02 -5.57; Mo -0.12 2.85 -5.57; Mo -4.46 -2.57 3.81; Mo -0.12 0.28 -6.46; Mo -4.58 -2.29 -4.61; Mo 4.45 2.58 4.73; Mo 2.22 1.29 6.55; Mo 0.00 -2.57 6.55; Mo -2.23 1.29 6.55; Mo 2.23 -3.85 5.63; Mo 4.45 0.00 5.63; Mo -2.23 -3.85 5.63; Mo 4.34 2.84 -5.56; Mo 2.11 -3.58 -6.45; Mo -0.12 -2.30 -7.36; Mo -2.35 -3.58 -6.45; Mo 4.33 0.27 -6.45; Mo 2.11 1.57 -7.36; Mo -2.35 1.57 -7.36; Mo 2.22 -1.28 7.45; Mo -2.23 -1.28 7.45; Mo 0.00 2.57 7.45; Mo -4.46 -2.57 6.56; Mo -0.01 0.01 8.35; Mo 2.11 -1.01 -8.28; Mo -2.35 -1.01 -8.28; Mo -0.12 2.85 -8.28; Mo -4.58 -2.29 -7.36; Mo 4.45 2.58 7.46; Mo -0.12 0.28 -9.18; Mo 2.22 -3.85 8.35; Mo -2.23 -3.85 8.35; Mo 4.45 0.01 8.35; Mo 0.00 -2.57 9.28; Mo 2.22 1.29 9.28; Mo -2.23 1.29 9.28; Mo 4.34 2.85 -8.28; Mo 2.11 -3.58 -9.18; Mo -2.35 -3.58 -9.18; Mo 4.34 0.28 -9.18; Mo -0.12 -2.30 -10.10; Mo 2.11 1.56 -10.10; Mo -2.35 1.56 -10.11; Mo 2.22 -1.27 10.22; Mo -2.24 -1.27 10.22; Mo -0.01 2.59 10.22; Mo -4.46 -2.57 9.28; Mo -0.01 0.01 10.92; Mo 2.11 -1.01 -11.01; Mo -2.35 -1.01 -11.01; Mo -4.58 -2.30 -10.10; Mo -0.12 2.85 -11.01; Mo 4.45 2.59 10.22; Mo 2.22 -3.85 10.92; Mo 4.45 0.01 10.92; Mo -2.23 -3.85 10.92; Mo -0.12 0.27 -11.90; Mo 4.34 2.85 -11.00; Mo -0.06 -2.43 12.13; Mo 2.17 1.43 12.13; Mo -2.29 1.43 12.13; Mo 2.11 -3.59 -11.90; Mo -2.34 -3.59 -11.90; Mo 4.34 0.27 -11.90; Mo -0.12 -2.30 -12.83; Mo 2.11 1.56 -12.83; Mo -2.35 1.56 -12.83; Mo -4.52 -2.43 12.13; Mo -0.12 0.27 13.34; Mo -4.58 -2.30 -12.83; Mo 2.11 -1.02 -13.77; Mo 2.11 -3.58 13.34; Mo -2.34 -1.02 -13.77; Mo -2.34 -3.58 13.34; Mo 4.34 0.27 13.34; Mo -0.11 2.84 -13.77; Mo 4.34 2.84 -13.77"}, "run_times": ["relaxations with the learned potential PET-MAD, which propose the guest's sites, 3 runs (120 to 128 atoms): 117 to 264 s each on 16 vCPUs (AMD EPYC).", "r²SCAN relaxation, 13 runs (120 to 129 atoms): 153 to 1,022 s each on 8 vCPUs (AMD EPYC).", "r²SCAN single point, with a search for lower electronic states, in the DFT code (128 atoms): 340 s on 16 vCPUs (AMD EPYC).", "r²SCAN single point, with a search for lower electronic states, in the DFT code, 9 runs (120 to 128 atoms): 33 to 62 s each on one H200.", "PBEsol stresses of the perfect crystal, for its lattice, in the DFT code (1 atoms): 5 s on 16 vCPUs (AMD EPYC).", "PBEsol single point, with a search for lower electronic states, in the DFT code, 5 runs (120 to 128 atoms): 20 to 25 s each on one H200.", "PBEsol single point, with a search for lower electronic states, in the DFT code (128 atoms): 144 s on 16 vCPUs (AMD EPYC).", "RPBE stresses of the perfect crystal, for its lattice, in the DFT code (1 atoms): 4 s on 16 vCPUs (AMD EPYC).", "RPBE single point, with a search for lower electronic states, in the DFT code, 3 runs (120 to 128 atoms): 18 to 23 s each on one H200.", "RPBE single point, with a search for lower electronic states, in the DFT code (128 atoms): 100 s on 16 vCPUs (AMD EPYC).", "r²SCAN single point, with a search for lower electronic states, in the DFT code, 2 runs (120 atoms): 41 to 51 s each on one H100.", "r²SCAN relaxation, in which at least one calculation stopped for want of memory, 5 runs: 527 to 1,127 s each on 8 vCPUs (AMD EPYC).", "r²SCAN relaxation, 3 runs (120 atoms): 14 to 19 s each on one H200.", "r²SCAN relaxation, 2 runs (120 atoms): 18 to 23 s each on one H100.", "RPBE single point, with a search for lower electronic states, in the DFT code, 2 runs (120 atoms): 25 to 28 s each on one H100."]}